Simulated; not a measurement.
{"formula": "MnHf3Se6", "space_group": "R-3", "property": "magnetic ground state among collinear orders", "method": {"name": "r²SCAN", "program": "dft", "known_error": "On metals of V to Ni other than oxides and halides in our tests, it told rightly whether a magnet has a net moment or is an antiferromagnet in 82 of 96, made strong magnets' net moments 14% too large on average, and gave moments to 13 of 22 that have no magnetic order. Its competing phases and elements may have used any of our builds. Put on one zero, their energies agreed within 0.13 meV per atom in nine of ten, but about one magnetic run in fifty ended in another state."}, "notes": ["The moments are spins alone, and a site's is that within a sphere whose radius is about 0.4 of its atom's shortest bond.", "A label such as Hf2 counts that element's sites, in the structure's order.", "The values with spin–orbit coupling rest on a further run, with no atom moved and the spins started along c. All the others leave it out.", "Plain r²SCAN's moments in the antiferromagnetic metals that we tested were about right where the measured ones are large, but 1 to 2 μB too high where those are about 2 μB or less. Plain r²SCAN also gives moments, small or large, to many metals that have no magnetic order.", "Without a U, r²SCAN can turn an insulating sulfide or selenide with moments into a metal, as r²SCAN did GaV₄S₈ in our tests, though most such metals had no gap in HSE06 either."], "caution": "Some of these results are doubtful; see the notes after them.", "structure": {"cell": {"a": 6.474, "c": 18.951}, "sites": [["Mn", "3a", 0, 0, 0], ["Hf", "3b", 0, 0, 0.5], ["Hf", "6c", 0, 0, 0.1664], ["Se", "18f", -0.0007, 0.3357, 0.9179]], "relaxed_in": "r²SCAN", "starting_structure": "a guess, made by putting other elements into a known structure and scaling its cell"}, "values": {"magnetic_order": "antiferromagnetic", "kind_of_order_is_decided_in_this_method": true, "net_moment_μB_per_formula_unit": 0.0, "site_moments_μB": {"Mn": [4.13, -4.13], "Hf2": [0.09, -0.09]}, "with_spin_orbit": {"sizes_of_spin_moments_μB": {"Mn": 4.13}}, "without_it_on_the_same_k_points": {"sizes_of_spin_moments_μB": {"Mn": 4.13}}, "list_of_orders": [{"order": "the ground state's order (spins opposed in 2/3 of the Mn–Mn pairs at 6.47 Å and 1/3 at 7.35 Å)", "energy_meV_per_magnetic_atom": -14.4}, {"order": "parallel spins", "energy_meV_per_magnetic_atom": 0}, {"order": "spins opposed in 2/3 of the Mn–Mn pairs at 6.47 Å and 2/3 at 7.35 Å", "energy_meV_per_magnetic_atom": 2.0}, {"order": "spins opposed in none of the Mn–Mn pairs at 6.47 Å and all at 7.35 Å", "energy_meV_per_magnetic_atom": 37}]}, "ground_state": {"method": "r²SCAN", "program": "dft", "energy_above_hull_meV_per_atom": 8}, "notes_on_the_results": {"notes": ["By their coarse meshes of k-points, the list's energies can be several meV off.", "Spins are opposed in 2/3 of the Mn–Mn pairs at 6.47 Å and in 1/3 at 7.34 Å. The spins form alternating (101) layers, 5.4 Å apart. With its spins parallel, the net moment is 4.02 μB per formula unit, which counts the spin outside the spheres too.", "This is the lowest state found from six collinear starts. The list's distances and energies, per Mn, are from rougher runs with fewer k-points, on the structure relaxed from parallel spins. With the two compared states relaxed and with the full k-points, this state lies 15.5 meV per Mn below parallel spins."]}}